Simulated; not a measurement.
{"formula": "Bi16Te3", "space_group": "R-3m", "property": "plasma frequency and Fermi velocity", "method": {"name": "r²SCAN+rVV10", "program": "The DFT code and BoltzTraP2 26.3.1", "known_error": "In our tests on 28 metals, its plasma frequencies missed the measured ones by 13% in the median and were mostly too high, most of all in the magnets Fe and FeSn, at 1.7 and 2.6 times the measured."}, "caution": "Some of these results are doubtful; see the notes after them.", "structure": {"cell": {"a": 4.495, "c": 114.861}, "sites": [["Bi", "6c", 0, 0, 0.0535], ["Bi", "6c", 0, 0, 0.1032], ["Bi", "6c", 0, 0, 0.1596], ["Bi", "6c", 0, 0, 0.209], ["Bi", "6c", 0, 0, 0.2657], ["Bi", "6c", 0, 0, 0.3162], ["Bi", "6c", 0, 0, 0.4224], ["Bi", "6c", 0, 0, 0.4718], ["Te", "3a", 0, 0, 0], ["Te", "6c", 0, 0, 0.3651]], "relaxed_in": "r²SCAN+rVV10", "starting_structure": "a guess, made by putting other elements into another crystal's structure, and relaxing or resizing it with learned potentials"}, "values": {"plasma_frequency_eV": null, "rms_fermi_velocity_1e5_m_per_s": null, "resistivity_times_mean_free_path_1e-16_ohm_m2": null}, "ground_state": {"method": "r²SCAN+rVV10", "program": "dft", "energy_above_hull_meV_per_atom": 3, "magnetic_order": "none"}, "notes_on_the_results": {"notes": ["The sums over the Fermi surface are at 300 K, without spin–orbit coupling. The plasma frequency is Drude's, unscreened. All electrons are taken to have one mean free path λ, which isn't calculated. Correlations that make electrons heavier are left out. The figures below failed a check, so they are only a guide, and aren't given as values.", "The plasma frequency is 1.57 eV in the ab plane and 1.16 along c, with a root mean square of 1.45. The root-mean-square velocity is 6.01 × 10⁵ m/s. On their own k-mesh, these sums have 0.078 states per eV and atom at the Fermi level.", "The resistivity times λ is 128 × 10⁻¹⁶ Ω m² in the ab plane and 218 along c, with a harmonic mean of 149.", "These figures aren't settled: between the two densest k-meshes that were used, the lowest, the middle and the highest plasma frequency differ by 0.03, 0.13 and 0.13 eV, and their root mean square by 7%.", "These figures fail our check of the slopes at some points, where the interpolated ones are about 6% too shallow.", "The remaining notes are on the crystal's structure and ground state.", "The ground state's bands, in r²SCAN+rVV10, touch or overlap only slightly, and that functional can close a real gap."]}, "run_times": {"this_property": ["r²SCAN+rVV10 single point with band energies, 20 runs (19 atoms, 100 k-points): from 15 s (bands at 16 k-points) to 4.8 min (bands at 1,156 k-points) on 16 vCPUs (AMD EPYC), summing to 48 min.", "BoltzTraP2, band interpolation and Boltzmann transport, 6 runs (19 atoms): from 2 s (8 bands, 16 irreducible k-points) to 43 s (10 bands, 2,312 irreducible k-points) on 4 vCPUs, summing to 60 s.", "BoltzTraP2, band interpolation and Boltzmann transport (19 atoms, 10 bands, 7,326 irreducible k-points): 4.8 min on 32 vCPUs (AMD EPYC).", "Together these used 16 vCPU-hours."]}}